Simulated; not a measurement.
{"material": "P-6m2 WN(10-10) on C2/m SrBi₂O₄(100)", "family": "metals on semiconductors and insulators", "design": {"substrate": "SrBi2O4", "film": "WN", "fit": 1}, "method": "One abrupt interface between two stoichiometric slabs in vacuum, at 0 K, with the film strained to the substrate. Indices are on the axes of each space group's standard setting. Each crystal was relaxed beforehand in r²SCAN+rVV10 in VASP. The learned potential PET-MAD ranked its faces and endings, and with D3 chose the arrangement, and but for magnetic metals and some other magnets set the film's thinning and inner displacements and each slab's far face, which DFT holds as they are. r²SCAN+rVV10 in our DFT code (PAW, 480 eV, dipole correction) relaxed up to 6 Å on each side of the interface, and the same atoms of each slab alone, for up to three pairs of endings. The values are those of the pair with the highest work of separation less the cost of its two cuts, which is the potential's less what the bare slabs gain in DFT. Band edges are those of the unstrained bulk crystals in HSE06, plus any spin–orbit shift from r²SCAN in VASP, lined up by the atoms' potentials in each slab's middle, and followed to the interface along any field there.", "check_against_measurements": {"summary": "The barriers were compared with published measurements on 249 pairs, whatever face was measured and with a pair's two barriers related by its measured gap, and were 0.45 eV off for electrons and 0.53 for holes (root mean square), with the largest misses on wide gaps. Their differences between two substrates under one metal beat predicting none, though for electrons only narrowly without the gaps of over 5 eV, but those between two metals on one substrate didn't: they were 0.44 eV off against 0.38, though 70% of those measured at 0.2 eV or more had the right sign. The works were compared with those of 62 pairs, mostly from liquid drops on ceramics or glass and then raised by 28% (the median by which the solid metals' calculated surface energies exceed their liquids' measured surface tensions), and were 0.76 J/m² too high on average, most of all on nitrides, SiC and diamond, and their differences were worse than predicting none (1.04 against 0.54 J/m²). The dipole is unchecked. Where two metals' barriers were calculated to differ by 0.65 eV or more, the measured difference was typically a third of that, so a ranking of metals is the calculation's, and may not hold in real contacts. The 25 electron barriers that were calculated at 0.6 eV or less, with 1.5 eV or more for holes, were 0.5 eV too low on average. About a fifth of the library was added after this comparison: most of its magnets, ordered alloys and semimetals, every crystal of over 24 atoms, and those with Pr, Nd or a noble gas. Eleven electron barriers with those metals, seven of them Cr's, were then 0.77 eV off, or 0.43 without Cr on BN, which was 2.2 eV too low. Three more were stopped unfinished.", "properties": {"electron barrier": {"bar": "missed, with an error in a change of substrate of 0.63 eV, against a bar of 0.40 and 1.31 for predicting no change", "least_change_taken_as_resolved": "0.65 eV"}, "hole barrier": {"bar": "missed, with an error in a change of substrate of 0.80 eV, against a bar of 0.40 and 1.71 for predicting no change", "least_change_taken_as_resolved": "0.8 eV"}}, "failed": {"a barrier's change between two metals on one substrate": "an error of 0.44 eV, against a bar of 0.40 and 0.38 for predicting no change", "work of separation": "an error in a change of 1.04 J/m², against a bar of 0.45 and 0.54 for predicting no change"}}, "known_limit": "Against measurements of liquid metals on crystals with a gap, this method's works of separation did worse than predicting no change. They are those of ideal, clean faces, and can be many times the measured ones, above all on diamond, SiC and nitrides. Our DFT code often warns that a k-mesh, which is shifted off Γ, lacks the crystal's symmetry. For 107 bulk crystals with that warning, the HSE06 gaps were within 0.1 eV of VASP's. Its effect on the slabs is untested.", "warnings": ["Nothing tests how far the two crystals would react in time, or whether this interface could be grown. Other faces, endings or oxygen contents can give very different values."], "substrate": {"formula": "SrBi2O4", "space_group": "C2/m", "lattice_lengths_A": [19.207, 4.337, 6.036], "face": "(100)", "cells_in_the_ending": 1, "outer_planes_before_relaxing": "BiO₂, Bi at 0.4 Å, O at 1.9 Å, O at 2.5 Å", "on_the_relaxed_bare_face": "each element's outermost atom lies at a depth of 0.0 Å for Bi, 0.3 Å for O and 3.1 Å for Sr", "hse06_gap_eV": 3.53, "r2scan_rvv10_gap_without_spin_orbit_coupling_eV": 2.99, "spin_orbit_coupling_included": true, "bare_ionisation_energy_eV": 5.38, "bare_electron_affinity_eV": 1.85}, "film": {"formula": "WN", "space_group": "P-6m2", "lattice_lengths_A": [2.845, 2.845, 2.888], "face": "(10-10)", "cells_in_the_ending": 1, "outer_planes_before_relaxing": "N, W at 0.8 Å, N at 2.5 Å", "on_the_relaxed_bare_face": "each element's outermost atom lies at a depth of 0.0 Å for N and 0.7 Å for W", "note": "The lattice lengths are the unstrained crystal's, and the bare levels the strained film's.", "bare_work_function_eV": 5.22}, "fit": "6 cells of WN(10-10) on 2 of SrBi₂O₄(100), with [0001] along [001], in 52.4 Å² and 116 atoms; the film is strained by +4.5% and +1.6% in the plane and −1.9% along its normal", "values": {"electron_barrier_eV": 2.3, "hole_barrier_eV": 1.23, "work_of_separation_J_per_m2": 0.51, "shortest_distance_across_A": 3.2, "interface_dipole_eV": 1.07}, "standard_errors": {}, "definitions": {"electron_barrier_eV": "The substrate's conduction edge less the Fermi level.", "hole_barrier_eV": "The Fermi level less the substrate's valence edge.", "work_of_separation_J_per_m2": "The energy to part the interface into two relaxed slabs, with the film still strained.", "shortest_distance_across_A": "The shortest distance between an atom of the substrate and one of the film.", "interface_dipole_eV": "How far joining raises the film's levels against the substrate's, from where a common vacuum level puts them."}, "search": ["the learned potential PET-MAD, with D3's dispersion, relaxed 32 placings, and has a work of separation of 0.38 J/m² for this one", "SrBi₂O₄ ends, before relaxing and in one cell of its face, in BiO₂, Bi at 0.4 Å, O at 1.9 Å, O at 2.5 Å", "WN ends, before relaxing and in one cell of its face, in N, W at 0.8 Å, N at 2.5 Å"], "other_endings": [], "bonding": "shortest distance across 3.20 Å (N–Bi, the film's atom first); contacts within 1.17 times their covalent radii and 0.7 Å of both atoms' shortest: W–Bi 3.8 per nm² at 3.49–3.50 Å", "structure": {"cell_A": [[0.0, 6.036, 0.0], [-8.675, 0.0, 0.0], [0.0, 0.0, 43.2]], "symbols": "Bi O O Bi O O Sr Sr O O Bi O O Bi Bi O O Bi O O Sr Sr O O Bi O O Bi Bi O O Bi O O Sr Sr O O Bi O O Bi Bi O O Bi O O Sr Sr O O Bi O O Bi W N W N W N W N W N W N W N W N W N W N W N W N W N W N W N W N W N W N W N W N W N W N W N W N W N W N W N W N W N W N", "substrate_atoms": 56, "positions_from_the_learned_potential_A": [[-2.17, 3.1, 7.0], [-4.33, 3.73, 7.29], [-2.17, 5.21, 7.34], [-4.34, 5.89, 7.42], [-2.17, 2.38, 8.89], [-8.67, 5.84, 9.43], [-4.34, 3.43, 10.05], [-2.17, 0.56, 10.58], [-2.17, 4.19, 11.2], [-4.34, 1.6, 11.74], [-2.17, 4.11, 13.22], [-4.34, 4.8, 13.36], [-2.17, 0.24, 13.37], [-0.0, 0.89, 13.66], [-4.34, 3.79, 16.55], [-2.17, 4.43, 16.83], [-4.34, 5.92, 16.84], [-2.17, 0.56, 16.99], [-0.0, 3.08, 18.46], [-2.16, 0.49, 18.99], [-2.16, 4.13, 19.66], [-4.34, 1.24, 20.15], [-4.34, 4.85, 20.73], [-2.15, 2.29, 21.32], [-0.0, 4.81, 22.81], [-2.17, 5.47, 22.81], [-4.34, 0.91, 22.8], [-2.2, 1.52, 23.21], [-6.51, 3.1, 7.0], [-8.67, 3.73, 7.29], [-6.5, 5.21, 7.34], [-0.0, 5.89, 7.42], [-6.5, 2.38, 8.89], [-4.34, 5.84, 9.43], [-8.67, 3.43, 10.05], [-6.5, 0.56, 10.58], [-6.51, 4.19, 11.2], [-8.67, 1.6, 11.74], [-6.51, 4.11, 13.22], [-8.67, 4.8, 13.36], [-6.51, 0.24, 13.37], [-4.34, 0.89, 13.66], [-8.67, 3.79, 16.55], [-6.51, 4.43, 16.83], [-8.67, 5.92, 16.84], [-6.51, 0.56, 16.99], [-4.34, 3.08, 18.46], [-6.51, 0.49, 18.99], [-6.52, 4.13, 19.66], [-0.0, 1.25, 20.18], [-0.0, 4.87, 20.79], [-6.52, 2.29, 21.32], [-4.34, 4.78, 22.74], [-6.51, 5.47, 22.8], [-0.0, 0.94, 22.96], [-6.48, 1.53, 23.21], [-2.88, 4.69, 36.2], [-4.33, 0.16, 35.56], [-4.33, 4.68, 33.93], [-5.78, 0.17, 33.09], [-2.88, 4.69, 31.49], [-4.33, 0.16, 30.69], [-4.33, 4.68, 29.05], [-5.77, 0.17, 28.31], [-2.87, 4.67, 26.68], [-4.33, 0.13, 26.01], [-2.88, 1.67, 36.2], [-4.33, 3.18, 35.56], [-4.33, 1.67, 33.93], [-5.78, 3.18, 33.09], [-2.88, 1.67, 31.49], [-4.33, 3.18, 30.69], [-4.33, 1.67, 29.05], [-5.77, 3.19, 28.31], [-2.88, 1.65, 26.67], [-4.33, 3.17, 26.01], [-5.77, 4.69, 36.2], [-7.22, 0.16, 35.56], [-7.22, 4.68, 33.93], [-8.67, 0.17, 33.09], [-5.77, 4.69, 31.49], [-7.22, 0.16, 30.69], [-7.22, 4.69, 29.06], [-8.67, 0.17, 28.32], [-5.77, 4.67, 26.68], [-7.23, 0.15, 26.02], [-5.77, 1.67, 36.2], [-7.22, 3.18, 35.56], [-7.22, 1.67, 33.93], [-8.67, 3.18, 33.09], [-5.77, 1.67, 31.49], [-7.22, 3.18, 30.69], [-7.22, 1.67, 29.06], [-8.67, 3.19, 28.32], [-5.76, 1.65, 26.67], [-7.23, 3.18, 26.02], [-8.67, 4.69, 36.2], [-1.44, 0.16, 35.56], [-1.44, 4.68, 33.93], [-2.88, 0.17, 33.09], [-8.67, 4.69, 31.49], [-1.44, 0.16, 30.69], [-1.44, 4.69, 29.06], [-2.88, 0.17, 28.31], [-8.66, 4.68, 26.68], [-1.43, 0.15, 26.02], [-8.67, 1.67, 36.2], [-1.44, 3.18, 35.56], [-1.44, 1.67, 33.93], [-2.88, 3.18, 33.09], [-8.67, 1.67, 31.49], [-1.44, 3.18, 30.69], [-1.44, 1.67, 29.06], [-2.88, 3.19, 28.31], [-8.66, 1.66, 26.68], [-1.42, 3.18, 26.02]], "relaxed_positions_A": [[-2.17, 3.1, 7.0], [-4.33, 3.73, 7.29], [-2.17, 5.21, 7.34], [-4.34, 5.89, 7.42], [-2.17, 2.38, 8.89], [-8.67, 5.84, 9.43], [-4.34, 3.43, 10.05], [-2.17, 0.56, 10.58], [-2.17, 4.19, 11.2], [-4.34, 1.6, 11.74], [-2.17, 4.11, 13.22], [-4.34, 4.8, 13.36], [-2.17, 0.24, 13.37], [0.0, 0.89, 13.66], [-4.34, 3.79, 16.55], [-2.17, 4.43, 16.83], [-4.34, 5.92, 16.84], [-2.17, 0.56, 16.99], [0.0, 3.08, 18.46], [-2.16, 0.5, 19.0], [-2.16, 4.12, 19.62], [-4.34, 1.23, 20.12], [-4.34, 4.83, 20.71], [-2.14, 2.31, 21.34], [0.0, 4.81, 22.8], [-2.17, 5.46, 22.79], [-4.34, 0.91, 22.76], [-2.21, 1.51, 23.2], [-6.51, 3.1, 7.0], [-8.67, 3.73, 7.29], [-6.5, 5.21, 7.34], [-0.0, 5.89, 7.42], [-6.5, 2.38, 8.89], [-4.34, 5.84, 9.43], [-8.67, 3.43, 10.05], [-6.5, 0.56, 10.58], [-6.51, 4.19, 11.2], [-8.67, 1.6, 11.74], [-6.51, 4.11, 13.22], [-8.67, 4.8, 13.36], [-6.51, 0.24, 13.37], [-4.34, 0.89, 13.66], [-8.67, 3.79, 16.55], [-6.51, 4.43, 16.83], [-8.67, 5.92, 16.84], [-6.51, 0.56, 16.99], [-4.34, 3.08, 18.46], [-6.51, 0.5, 19.0], [-6.52, 4.12, 19.62], [0.0, 1.25, 20.17], [-0.0, 4.87, 20.79], [-6.54, 2.31, 21.34], [-4.34, 4.77, 22.72], [-6.5, 5.46, 22.78], [0.0, 0.95, 22.98], [-6.47, 1.51, 23.2], [-2.88, 4.56, 36.22], [-4.33, 0.04, 35.58], [-4.33, 4.56, 33.94], [-5.78, 0.04, 33.1], [-2.88, 4.56, 31.5], [-4.33, 0.04, 30.7], [-4.34, 4.47, 29.01], [-5.83, 0.31, 28.3], [-2.86, 4.65, 26.69], [-4.33, 0.16, 26.0], [-2.88, 1.55, 36.22], [-4.33, 3.06, 35.58], [-4.33, 1.54, 33.94], [-5.78, 3.06, 33.1], [-2.88, 1.55, 31.5], [-4.33, 3.06, 30.7], [-4.33, 1.53, 29.1], [-5.73, 3.02, 28.28], [-2.89, 1.64, 26.62], [-4.33, 3.12, 25.97], [-5.77, 4.56, 36.22], [-7.22, 0.04, 35.58], [-7.22, 4.56, 33.94], [-8.67, 0.04, 33.1], [-5.77, 4.56, 31.5], [-7.22, 0.04, 30.7], [-7.16, 4.77, 29.04], [-8.67, 0.06, 28.31], [-5.79, 4.65, 26.69], [-7.23, 0.13, 25.99], [-5.77, 1.55, 36.22], [-7.22, 3.06, 35.58], [-7.22, 1.54, 33.94], [-8.67, 3.06, 33.1], [-5.77, 1.55, 31.5], [-7.22, 3.06, 30.7], [-7.28, 1.76, 28.99], [-8.67, 3.34, 28.31], [-5.76, 1.63, 26.62], [-7.22, 3.22, 25.99], [-8.67, 4.56, 36.22], [-1.44, 0.04, 35.58], [-1.44, 4.56, 33.94], [-2.88, 0.04, 33.1], [-8.66, 4.56, 31.5], [-1.44, 0.04, 30.7], [-1.51, 4.77, 29.04], [-2.82, 0.33, 28.3], [-8.66, 4.72, 26.65], [-1.42, 0.14, 25.99], [-8.67, 1.55, 36.22], [-1.44, 3.06, 35.58], [-1.44, 1.54, 33.94], [-2.88, 3.06, 33.1], [-8.66, 1.55, 31.5], [-1.44, 3.06, 30.7], [-1.37, 1.77, 28.99], [-2.92, 3.04, 28.28], [-8.67, 1.7, 26.68], [-1.43, 3.22, 25.99]], "largest_force_eV_per_A": 0.064}, "run_times": ["structure search with the learned potential PET-MAD and D3 (116 atoms): 233 s on 16 vCPUs (Intel Xeon).", "r²SCAN+rVV10 potentials and edges of a bulk crystal in our DFT code (14 atoms): 9 s on 16 vCPUs (AMD EPYC).", "HSE06 band edges of a bulk crystal in our DFT code (14 atoms): 13 s on 16 vCPUs (AMD EPYC).", "r²SCAN+rVV10 relaxation of a slab in our DFT code, 3 runs (56 to 116 atoms): 40 to 763 s each on 16 vCPUs (AMD EPYC).", "r²SCAN+rVV10 single point of a slab in our DFT code, 3 runs (56 to 116 atoms): 35 to 227 s each on 16 vCPUs (AMD EPYC, Intel Xeon)."]}